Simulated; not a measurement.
{"formula": "BaNbO2(AsO4)", "space_group": "P2_1/c", "property": "effective masses", "method": {"name": "r²SCAN without spin–orbit coupling or phonons, as the bare bands' conductivity masses, averaged over each edge's carriers at 300 K", "program": "The DFT code and BoltzTraP2 26.3.1"}, "notes": ["A carrier's mass is the harmonic mean over directions.", "The distance to the next band is the least at one k-point, among the states within 0.1 eV of the edge.", "A density-of-states mass gives the effective density of states at 300 K, and can lie under the conductivity mass where a band isn't parabolic.", "Values are capped at 50 mₑ. A heavier mass is only rough, and the interpolation's noise can make it far too light.", "Coordinates of k are in the reciprocal axes of the conventional cell.", "The remaining notes are on the crystal's structure and ground state.", "In a wide-gap oxide of Ti, V, Nb, Ta, Mo or W, the gap in r²SCAN is typically 0 to 15% below the measured edge of absorption, by our tests."], "caution": "Some of these results are doubtful; see the notes after them.", "structure": {"cell": {"a": 5.97, "b": 10.432, "c": 9.033, "beta": 91.77}, "sites": [["Ba", "4e", 0.1283, 0.1959, 0.4267], ["Nb", "4e", 0.3489, 0.5955, 0.4095], ["As", "4e", 0.3388, 0.6046, 0.7884], ["O", "4e", 0.0851, 0.6491, 0.3356], ["O", "4e", 0.1224, 0.5677, 0.8898], ["O", "4e", 0.2574, 0.6592, 0.6167], ["O", "4e", 0.3299, 0.0749, 0.9665], ["O", "4e", 0.4881, 0.0352, 0.2756], ["O", "4e", 0.4924, 0.2205, 0.6357]], "relaxed_in": "r²SCAN", "starting_structure": "a guess, made by putting other elements into another crystal's structure, and relaxing or resizing it with learned potentials"}, "values": {"electron_mass_mₑ": 10, "electron_masses_by_direction_mₑ": {"at 11° from [10−1]": 6.5, "along b": 12, "at 12° from [101]": 16}, "electron_density_of_states_mass_mₑ": 8.6, "effective_density_of_conduction_states_at_300_K_per_cm3": 6.3e+20, "conduction_bottom_at": "zone-boundary point k = (0.5, 0, 0)", "distance_to_the_next_conduction_band_eV": 0.0, "hole_mass_mₑ": 3.0, "hole_masses_by_direction_mₑ": {"along b": 1.3, "at 2° from a": 5.0, "at 2° from the normal to the ab plane": "over 50"}, "hole_density_of_states_mass_mₑ": 7.8, "effective_density_of_valence_states_at_300_K_per_cm3": 5.5e+20, "valence_top_at": "zone-boundary point k = (0.5, 0.5, 0)", "distance_to_the_next_valence_band_eV": 0.0}, "ground_state": {"method": "r²SCAN", "program": "dft", "energy_above_hull_meV_per_atom": 0, "magnetic_order": "none"}, "notes_on_the_results": {"notes": ["Holes, whose edge lies at the zone-boundary point k = (0.5, 0.5, 0): 1.28 mₑ along b, 4.96 at 2° from a and 99 at 2° from the normal to the ab plane, with a harmonic mean of 3.02. Their density-of-states mass, with all bands and valleys, is 7.80 mₑ. Two bands meet at the edge, to within 5 meV.", "HSE06 puts the valence top at zone-boundary point k = (0.5, 0.5, −0.5), so the holes' masses may differ from these."], "on_the_method": {"known_error": "We have no test on bands as narrow as its electrons' and holes', whose masses depend strongly on the functional, and whose real carriers often hop as small polarons."}}, "run_times": {"this_property": ["r²SCAN single point with band energies, 6 runs (36 atoms, 24 k-points): from 9 s (bands at 1 k-point) to 1.7 min (bands at 320 k-points) on 16 vCPUs (AMD EPYC), summing to 4.7 min.", "BoltzTraP2, band interpolation and Boltzmann transport (36 atoms, 14 bands, 502 irreducible k-points): 6 s on 4 vCPUs (AMD EPYC).", "Together these used 75 vCPU-minutes."]}}